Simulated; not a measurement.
{"material": "P6₃/mmc Ti₃AlC₂(0001) on Immm Sr₂PdO₃(001)", "family": "metals on semiconductors and insulators", "design": {"substrate": "Sr2PdO3", "film": "Ti3AlC2", "fit": 1}, "method": "One abrupt interface between two stoichiometric slabs in vacuum, at 0 K, with the film strained to the substrate. Indices are on the axes of each space group's standard setting. Each crystal was relaxed beforehand in r²SCAN+rVV10 in VASP. The learned potential PET-MAD ranked its faces and endings, and with D3 chose the arrangement, and but for magnetic metals and some other magnets set the film's thinning and inner displacements and each slab's far face, which DFT holds as they are. r²SCAN+rVV10 in our DFT code (PAW, 480 eV, dipole correction) relaxed up to 6 Å on each side of the interface, and the same atoms of each slab alone, for up to three pairs of endings. The values are those of the pair with the highest work of separation less the cost of its two cuts, which is the potential's less what the bare slabs gain in DFT. Band edges are those of the unstrained bulk crystals in HSE06, plus any spin–orbit shift from r²SCAN in VASP, lined up by the atoms' potentials in each slab's middle, and followed to the interface along any field there.", "check_against_measurements": {"summary": "The barriers were compared with published measurements on 249 pairs, whatever face was measured and with a pair's two barriers related by its measured gap, and were 0.45 eV off for electrons and 0.53 for holes (root mean square), with the largest misses on wide gaps. Their differences between two substrates under one metal beat predicting none, though for electrons only narrowly without the gaps of over 5 eV, but those between two metals on one substrate didn't: they were 0.44 eV off against 0.38, though 70% of those measured at 0.2 eV or more had the right sign. The works were compared with those of 62 pairs, mostly from liquid drops on ceramics or glass and then raised by 28% (the median by which the solid metals' calculated surface energies exceed their liquids' measured surface tensions), and were 0.76 J/m² too high on average, most of all on nitrides, SiC and diamond, and their differences were worse than predicting none (1.04 against 0.54 J/m²). The dipole is unchecked. Where two metals' barriers were calculated to differ by 0.65 eV or more, the measured difference was typically a third of that, so a ranking of metals is the calculation's, and may not hold in real contacts. The 25 electron barriers that were calculated at 0.6 eV or less, with 1.5 eV or more for holes, were 0.5 eV too low on average. About a fifth of the library was added after this comparison: most of its magnets, ordered alloys and semimetals, every crystal of over 24 atoms, and those with Pr, Nd or a noble gas. Eleven electron barriers with those metals, seven of them Cr's, were then 0.77 eV off, or 0.43 without Cr on BN, which was 2.2 eV too low. Three more were stopped unfinished.", "properties": {"electron barrier": {"bar": "missed, with an error in a change of substrate of 0.63 eV, against a bar of 0.40 and 1.31 for predicting no change", "least_change_taken_as_resolved": "0.65 eV"}, "hole barrier": {"bar": "missed, with an error in a change of substrate of 0.80 eV, against a bar of 0.40 and 1.71 for predicting no change", "least_change_taken_as_resolved": "0.8 eV"}}, "failed": {"a barrier's change between two metals on one substrate": "an error of 0.44 eV, against a bar of 0.40 and 0.38 for predicting no change", "work of separation": "an error in a change of 1.04 J/m², against a bar of 0.45 and 0.54 for predicting no change"}}, "known_limit": "Against measurements of liquid metals on crystals with a gap, this method's works of separation did worse than predicting no change. They are those of ideal, clean faces, and can be many times the measured ones, above all on diamond, SiC and nitrides. Our DFT code often warns that a k-mesh, which is shifted off Γ, lacks the crystal's symmetry. For 107 bulk crystals with that warning, the HSE06 gaps were within 0.1 eV of VASP's. Its effect on the slabs is untested.", "warnings": ["Nothing tests how far the two crystals would react in time, or whether this interface could be grown. Other faces, endings or oxygen contents can give very different values."], "caution": "Some of these results are doubtful; see the notes after them.", "substrate": {"formula": "Sr2PdO3", "space_group": "Immm", "lattice_lengths_A": [3.518, 3.992, 12.779], "face": "(001)", "cells_in_the_ending": 1, "outer_planes_before_relaxing": "SrO, PdO at 2.0 Å", "on_the_relaxed_bare_face": "each element's outermost atom lies at a depth of 0.0 Å for O, 0.2 Å for Sr and 2.0 Å for Pd", "hse06_gap_eV": 2.03, "r2scan_rvv10_gap_without_spin_orbit_coupling_eV": 0.57, "spin_orbit_coupling_included": true, "bare_ionisation_energy_eV": 3.9, "bare_electron_affinity_eV": 1.87}, "film": {"formula": "Ti3AlC2", "space_group": "P6_3/mmc", "lattice_lengths_A": [3.067, 3.067, 18.604], "face": "(0001)", "cells_in_the_ending": 1, "outer_planes_before_relaxing": "Ti, C at 1.1 Å, Ti at 2.4 Å", "on_the_relaxed_bare_face": "each element's outermost atom lies at a depth of 0.0 Å for Ti, 1.0 Å for C and 7.0 Å for Al", "note": "The lattice lengths are the unstrained crystal's, and the bare levels the strained film's.", "bare_work_function_eV": 4.84}, "fit": "7 cells of Ti₃AlC₂(0001) on 4 of Sr₂PdO₃(001), with [1-540] along [010], in 56.2 Å² and 180 atoms; the film is strained by +0.1% and −1.6% in the plane and +0.5% along its normal", "values": {"electron_barrier_eV": 0.95, "hole_barrier_eV": 1.08, "work_of_separation_J_per_m2": 3.5, "shortest_distance_across_A": 2.02, "interface_dipole_eV": 2.02}, "standard_errors": {}, "definitions": {"electron_barrier_eV": "The substrate's conduction edge less the Fermi level.", "hole_barrier_eV": "The Fermi level less the substrate's valence edge.", "work_of_separation_J_per_m2": "The energy to part the interface into two relaxed slabs, with the film still strained.", "shortest_distance_across_A": "The shortest distance between an atom of the substrate and one of the film.", "interface_dipole_eV": "How far joining raises the film's levels against the substrate's, from where a common vacuum level puts them."}, "search": ["the learned potential PET-MAD, with D3's dispersion, relaxed 32 placings of 2 pairs of endings, and has a work of separation of 3.74 J/m² for this one", "Sr₂PdO₃ ends, before relaxing and in one cell of its face, in SrO, PdO at 2.0 Å", "Ti₃AlC₂ ends, before relaxing and in one cell of its face, in Ti, C at 1.1 Å, Ti at 2.4 Å"], "other_endings": [], "bonding": "shortest distance across 2.02 Å (Ti–O, the film's atom first); contacts within 1.17 times their covalent radii and 0.7 Å of both atoms' shortest: Ti–O 21.4 per nm² at 2.02–2.11 Å", "structure": {"cell_A": [[0.0, 7.985, 0.0], [-7.037, -3.992, 0.0], [0.0, 0.0, 56.0]], "symbols": "O Sr Pd O Sr O O Sr Pd O Sr O O Sr Pd O Sr O O Sr Pd O Sr O O Sr Pd O Sr O O Sr Pd O Sr O O Sr Pd O Sr O O Sr Pd O Sr O O Sr Pd O Sr O O Sr Pd O Sr O O Sr Pd O Sr O O Sr Pd O Sr O O Sr Pd O Sr O O Sr Pd O Sr O O Sr Pd O Sr O O Sr Pd O Sr O Al Ti C Ti C Ti Al Ti C Ti C Ti Al Ti C Ti C Ti Al Ti C Ti C Ti Al Ti C Ti C Ti Al Ti C Ti C Ti Al Ti C Ti C Ti Al Ti C Ti C Ti Al Ti C Ti C Ti Al Ti C Ti C Ti Al Ti C Ti C Ti Al Ti C Ti C Ti Al Ti C Ti C Ti Al Ti C Ti C Ti", "substrate_atoms": 96, "positions_from_the_learned_potential_A": [[-1.76, 2.0, 6.7], [-0.0, 7.98, 6.84], [-1.76, 1.99, 8.74], [-1.77, 3.99, 8.65], [-3.52, 3.99, 10.6], [-1.76, 1.99, 10.78], [-3.52, 3.99, 13.06], [-1.76, 2.0, 13.23], [-3.52, 3.99, 15.11], [-3.52, 2.0, 15.11], [-1.76, 2.0, 16.99], [-3.52, 3.99, 17.16], [-1.76, 2.0, 19.45], [-0.0, 0.0, 19.62], [-1.76, 2.0, 21.5], [-1.76, 3.99, 21.5], [-3.52, 3.99, 23.38], [-1.76, 2.0, 23.55], [-3.52, 0.04, 25.8], [-1.75, 2.0, 26.02], [-3.43, 0.01, 27.97], [-3.49, 1.99, 28.28], [-1.65, 1.83, 29.83], [-6.78, -1.92, 31.73], [-1.76, 5.99, 6.7], [-0.0, 3.99, 6.84], [-1.76, 5.99, 8.74], [-1.77, -0.0, 8.65], [-3.52, -0.0, 10.6], [-1.76, 5.99, 10.78], [-3.52, -0.0, 13.06], [-1.76, 5.99, 13.23], [-3.52, -0.0, 15.11], [-3.52, 5.99, 15.11], [-1.76, 5.99, 16.99], [-3.52, -0.0, 17.16], [-1.76, 5.99, 19.45], [-0.0, 3.99, 19.62], [-1.76, 5.99, 21.5], [-1.76, -0.0, 21.5], [-3.52, -0.0, 23.38], [-1.76, 5.99, 23.55], [-3.52, 3.96, 25.82], [-1.76, 6.0, 26.03], [-3.45, 3.97, 28.0], [-3.5, 5.98, 28.06], [-1.84, 6.0, 29.84], [-4.79, 0.46, 31.7], [-5.28, -2.0, 6.7], [-3.52, 3.99, 6.84], [-5.28, -2.0, 8.74], [-5.28, -0.0, 8.65], [-0.0, 3.99, 10.6], [-5.28, -2.0, 10.78], [-7.04, -0.0, 13.06], [-5.28, -2.0, 13.23], [-7.04, -0.0, 15.11], [-7.04, -2.0, 15.11], [-5.28, -2.0, 16.99], [-7.04, -0.0, 17.16], [-5.28, -2.0, 19.45], [-3.52, 3.99, 19.62], [-5.28, -2.0, 21.5], [-5.28, -0.0, 21.5], [-7.04, -0.0, 23.38], [-5.28, -2.0, 23.55], [-0.0, 7.98, 25.81], [-5.28, -2.0, 26.04], [-0.04, 0.01, 28.0], [-6.97, -1.98, 28.1], [-5.23, -1.7, 29.75], [-3.75, 5.59, 31.72], [-5.28, 2.0, 6.7], [-3.52, -0.0, 6.84], [-5.28, 1.99, 8.74], [-5.28, 3.99, 8.65], [-0.0, -0.0, 10.6], [-5.28, 1.99, 10.78], [-7.04, 3.99, 13.06], [-5.28, 2.0, 13.23], [-7.04, 3.99, 15.11], [-7.04, 2.0, 15.11], [-5.28, 2.0, 16.99], [-7.04, 3.99, 17.16], [-5.28, 2.0, 19.45], [-3.52, 0.0, 19.62], [-5.28, 2.0, 21.5], [-5.28, 3.99, 21.5], [-7.04, 3.99, 23.38], [-5.28, 2.0, 23.55], [-0.0, 4.01, 25.82], [-5.29, 1.98, 26.04], [-0.1, 4.01, 28.02], [-0.07, 6.0, 28.19], [-5.33, 2.04, 29.76], [-1.71, -0.15, 31.73], [-0.79, 4.98, 49.3], [-6.49, -0.14, 47.06], [-1.12, 3.28, 45.96], [-0.79, 5.0, 44.68], [-6.48, -0.14, 43.38], [-1.12, 3.29, 42.3], [-0.78, 5.0, 40.01], [-1.12, 3.28, 37.72], [-6.49, -0.14, 36.64], [-0.78, 4.98, 35.31], [-1.12, 3.3, 34.02], [-6.46, -0.18, 32.84], [-2.8, 2.7, 49.3], [-1.46, 1.57, 47.06], [-3.13, 1.0, 45.96], [-2.8, 2.71, 44.68], [-1.46, 1.57, 43.38], [-3.13, 1.01, 42.3], [-2.8, 2.72, 40.01], [-3.13, 1.0, 37.72], [-1.46, 1.57, 36.64], [-2.79, 2.71, 35.32], [-3.12, 0.99, 34.06], [-1.33, 1.53, 32.97], [-6.82, -1.86, 49.3], [-5.48, -2.99, 47.06], [-0.12, 0.43, 45.96], [-6.82, -1.85, 44.68], [-5.48, -2.99, 43.38], [-0.12, 0.44, 42.3], [-6.82, -1.84, 40.01], [-0.12, 0.43, 37.72], [-5.48, -2.99, 36.64], [-6.82, -1.84, 35.35], [-0.09, 0.42, 34.09], [-5.43, -2.92, 32.89], [-4.81, 0.42, 49.3], [-3.47, -0.71, 47.06], [-5.14, -1.28, 45.96], [-4.81, 0.43, 44.68], [-3.47, -0.71, 43.38], [-5.14, -1.28, 42.3], [-4.81, 0.44, 40.01], [-5.14, -1.28, 37.72], [-3.47, -0.71, 36.64], [-4.81, 0.41, 35.35], [-5.15, -1.28, 34.04], [-3.43, -0.68, 32.85], [-1.8, -0.15, 49.3], [-0.45, 6.7, 47.06], [-2.13, 6.13, 45.96], [-1.79, -0.14, 44.68], [-0.45, 6.71, 43.38], [-2.13, 6.14, 42.3], [-1.79, -0.13, 40.01], [-2.13, 6.14, 37.72], [-0.45, 6.7, 36.64], [-1.81, -0.14, 35.36], [-2.13, 6.13, 34.06], [-0.53, 6.78, 32.97], [-5.82, 3.27, 49.3], [-4.48, 2.14, 47.06], [-6.15, 1.57, 45.96], [-5.81, 3.28, 44.68], [-4.47, 2.14, 43.38], [-6.15, 1.58, 42.3], [-5.81, 3.29, 40.01], [-6.15, 1.57, 37.72], [-4.47, 2.14, 36.64], [-5.8, 3.28, 35.33], [-6.17, 1.56, 34.04], [-4.52, 1.99, 32.99], [-3.81, 5.55, 49.3], [-2.46, 4.42, 47.06], [-4.14, 3.85, 45.96], [-3.8, 5.57, 44.68], [-2.46, 4.43, 43.38], [-4.14, 3.86, 42.3], [-3.8, 5.57, 40.01], [-4.14, 3.85, 37.72], [-2.47, 4.42, 36.64], [-3.81, 5.57, 35.35], [-4.15, 3.83, 34.04], [-2.59, 4.46, 32.95]], "relaxed_positions_A": [[-1.76, 2.0, 6.7], [-0.0, 7.98, 6.84], [-1.76, 1.99, 8.74], [-1.77, 3.99, 8.65], [-3.52, 3.99, 10.6], [-1.76, 1.99, 10.78], [-3.52, 3.99, 13.06], [-1.76, 2.0, 13.23], [-3.52, 3.99, 15.11], [-3.52, 2.0, 15.11], [-1.76, 2.0, 16.99], [-3.52, 3.99, 17.16], [-1.76, 2.0, 19.45], [0.0, 0.0, 19.62], [-1.76, 2.0, 21.5], [-1.76, 3.99, 21.5], [-3.52, 3.99, 23.38], [-1.76, 2.0, 23.55], [-3.52, 0.02, 25.77], [-1.72, 1.99, 26.02], [-3.48, 0.07, 27.97], [-3.4, 2.01, 28.42], [-1.55, 1.8, 29.86], [-6.8, -1.92, 31.8], [-1.76, 5.99, 6.7], [-0.0, 3.99, 6.84], [-1.76, 5.99, 8.74], [-1.77, -0.0, 8.65], [-3.52, -0.0, 10.6], [-1.76, 5.99, 10.78], [-3.52, 0.0, 13.06], [-1.76, 5.99, 13.23], [-3.52, 0.0, 15.11], [-3.52, 5.99, 15.11], [-1.76, 5.99, 16.99], [-3.52, 0.0, 17.16], [-1.76, 5.99, 19.45], [0.0, 3.99, 19.62], [-1.76, 5.99, 21.5], [-1.76, 0.0, 21.5], [-3.52, 0.0, 23.38], [-1.76, 5.99, 23.55], [-3.52, 3.97, 25.83], [-1.78, 6.01, 26.02], [-3.49, 3.94, 27.96], [-3.54, 5.99, 28.06], [-1.93, 6.05, 29.86], [-4.8, 0.42, 31.79], [-5.28, -2.0, 6.7], [-3.52, 3.99, 6.84], [-5.28, -2.0, 8.74], [-5.28, -0.0, 8.65], [-0.0, 3.99, 10.6], [-5.28, -2.0, 10.78], [-7.04, 0.0, 13.06], [-5.28, -2.0, 13.23], [-7.04, 0.0, 15.11], [-7.04, -2.0, 15.11], [-5.28, -2.0, 16.99], [-7.04, 0.0, 17.16], [-5.28, -2.0, 19.45], [-3.52, 3.99, 19.62], [-5.28, -2.0, 21.5], [-5.28, 0.0, 21.5], [-7.04, 0.0, 23.38], [-5.28, -2.0, 23.55], [0.0, 7.98, 25.8], [-5.27, -1.97, 26.03], [0.05, -0.03, 27.98], [-6.96, -1.99, 28.1], [-5.24, -1.74, 29.78], [-3.79, 5.57, 31.8], [-5.28, 2.0, 6.7], [-3.52, -0.0, 6.84], [-5.28, 1.99, 8.74], [-5.28, 3.99, 8.65], [-0.0, -0.0, 10.6], [-5.28, 1.99, 10.78], [-7.04, 3.99, 13.06], [-5.28, 2.0, 13.23], [-7.04, 3.99, 15.11], [-7.04, 2.0, 15.11], [-5.28, 2.0, 16.99], [-7.04, 3.99, 17.16], [-5.28, 2.0, 19.45], [-3.52, 0.0, 19.62], [-5.28, 2.0, 21.5], [-5.28, 3.99, 21.5], [-7.04, 3.99, 23.38], [-5.28, 2.0, 23.55], [0.01, 4.02, 25.8], [-5.28, 1.97, 25.98], [-0.05, 4.04, 28.0], [-0.1, 6.0, 28.37], [-5.29, 1.94, 29.83], [-1.76, -0.16, 31.81], [-0.8, 4.97, 49.36], [-6.49, -0.15, 47.11], [-1.13, 3.27, 46.02], [-0.8, 4.99, 44.73], [-6.49, -0.15, 43.44], [-1.13, 3.28, 42.35], [-0.79, 4.99, 40.06], [-1.13, 3.27, 37.77], [-6.49, -0.15, 36.69], [-0.8, 4.97, 35.37], [-1.13, 3.28, 34.07], [-6.46, -0.2, 32.92], [-2.81, 2.69, 49.36], [-1.47, 1.56, 47.11], [-3.14, 0.99, 46.02], [-2.81, 2.7, 44.73], [-1.47, 1.56, 43.44], [-3.14, 1.0, 42.35], [-2.8, 2.71, 40.06], [-3.14, 0.99, 37.77], [-1.46, 1.56, 36.69], [-2.8, 2.69, 35.37], [-3.14, 0.99, 34.12], [-1.37, 1.52, 33.02], [-6.83, -1.87, 49.36], [-5.49, -3.0, 47.11], [-0.13, 0.42, 46.02], [-6.83, -1.86, 44.73], [-5.49, -3.0, 43.44], [-0.13, 0.43, 42.35], [-6.83, -1.85, 40.06], [-0.13, 0.42, 37.77], [-5.49, -3.01, 36.69], [-6.83, -1.85, 35.4], [-0.12, 0.41, 34.13], [-5.45, -2.93, 32.98], [-4.82, 0.41, 49.36], [-3.48, -0.72, 47.11], [-5.15, -1.29, 46.02], [-4.82, 0.42, 44.73], [-3.48, -0.72, 43.44], [-5.15, -1.29, 42.35], [-4.81, 0.43, 40.06], [-5.15, -1.29, 37.77], [-3.48, -0.73, 36.69], [-4.82, 0.4, 35.4], [-5.16, -1.29, 34.12], [-3.44, -0.7, 32.94], [-1.81, -0.16, 49.36], [-0.46, 6.69, 47.11], [-2.14, 6.12, 46.02], [-1.8, -0.15, 44.73], [-0.46, 6.7, 43.44], [-2.14, 6.13, 42.35], [-1.8, -0.14, 40.06], [-2.14, 6.12, 37.77], [-0.46, 6.69, 36.69], [-1.81, -0.15, 35.42], [-2.14, 6.11, 34.11], [-0.54, 6.75, 33.03], [-5.83, 3.26, 49.36], [-4.48, 2.13, 47.11], [-6.16, 1.56, 46.02], [-5.82, 3.27, 44.73], [-4.48, 2.13, 43.44], [-6.16, 1.57, 42.35], [-5.82, 3.28, 40.06], [-6.16, 1.56, 37.77], [-4.48, 2.13, 36.69], [-5.82, 3.26, 35.39], [-6.16, 1.55, 34.09], [-4.51, 1.99, 33.03], [-3.82, 5.54, 49.36], [-2.47, 4.41, 47.11], [-4.15, 3.84, 46.02], [-3.81, 5.56, 44.73], [-2.47, 4.42, 43.44], [-4.15, 3.85, 42.35], [-3.81, 5.56, 40.06], [-4.15, 3.84, 37.77], [-2.47, 4.41, 36.69], [-3.82, 5.55, 35.4], [-4.15, 3.83, 34.09], [-2.59, 4.43, 32.98]], "largest_force_eV_per_A": 0.049}, "notes_on_the_results": {"warnings": ["The joined cell has rearranged, moving an atom of O in Sr₂PdO₃ by 2.9 Å, and another search could end elsewhere.", "The crystals have begun to react or mix, and the values include that. These atoms have lost at least half of their shortest bonds to their own crystal, and are bonded to the other: 4 O of Sr₂PdO₃ (from Pd to Ti) and 1 Sr of Sr₂PdO₃ (from O to Ti)."]}, "run_times": ["structure search with the learned potential PET-MAD and D3 (180 atoms): 438 s on 16 vCPUs (AMD EPYC).", "r²SCAN+rVV10 potentials and edges of a bulk crystal in our DFT code (6 atoms): 5 s on 16 vCPUs (AMD EPYC).", "HSE06 band edges of a bulk crystal in our DFT code (6 atoms): 12 s on 16 vCPUs (AMD EPYC).", "r²SCAN+rVV10 relaxation of a slab in our DFT code, 3 runs (84 to 180 atoms): 75 to 748 s each on 16 vCPUs (Intel Xeon).", "r²SCAN+rVV10 single point of a slab in our DFT code (180 atoms): 658 s on 60 vCPUs (Intel Xeon).", "r²SCAN+rVV10 single point of a slab in our DFT code, 2 runs (84 to 96 atoms): 184 to 392 s each on 16 vCPUs (Intel Xeon)."]}